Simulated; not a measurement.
{"formula": "Pu7O12", "space_group": "R-3", "property": "plasma frequency and Fermi velocity", "method": {"name": "r²SCAN+U (U = 1 eV on Pu)", "program": "The DFT code and BoltzTraP2 26.3.1", "known_error": "In our tests on 28 metals, its plasma frequencies missed the measured ones by 13% in the median and were mostly too high, most of all in the magnets Fe and FeSn, at 1.7 and 2.6 times the measured."}, "notes": ["BoltzTraP2 interpolated the bands from 376 irreducible k-points. The sums over the Fermi surface are at 300 K, without spin–orbit coupling. The plasma frequency is Drude's, unscreened. All electrons are taken to have one mean free path λ, which isn't calculated. Correlations that make electrons heavier are left out.", "In reality an actinide's 5f bands are much changed by spin–orbit coupling and by correlation, which are left out, so these figures are only a rough guide wherever those bands reach the Fermi level.", "These figures depend on the U, and this method can leave a real Mott insulator metallic.", "These are the figures of the magnetic order that is given, and can change much with that order.", "The remaining notes are on the crystal's structure and ground state.", "r²SCAN+U can choose the wrong magnetic order, or give one to a crystal that really has none."], "caution": "The crystal's structure or ground state is in some doubt; see the notes after the results.", "values": {"plasma_frequency_eV": 0.3, "rms_fermi_velocity_1e5_m_per_s": 0.27, "resistivity_times_mean_free_path_1e-16_ohm_m2": 167, "lowest_plasma_frequency_eV": 0.27, "highest_plasma_frequency_eV": 0.33, "resistivity_times_mean_free_path_along_best_axis_1e-16_ohm_m2": 137, "resistivity_times_mean_free_path_along_worst_axis_1e-16_ohm_m2": 187, "spin_polarisation_of_current_percent": 100}, "structure": {"cell": {"a": 10.243, "c": 9.539}, "sites": [["Pu", "3a", 0, 0, 0], ["Pu", "18f", 0.0472, 0.2545, 0.6539], ["O", "18f", 0.0367, 0.2242, 0.4011], ["O", "18f", 0.041, 0.2143, 0.8956]], "relaxed_in": "r²SCAN+U (U = 1 eV on Pu)", "starting_structure": "a guess, made by putting other elements into another crystal's structure, and relaxing or resizing it with learned potentials"}, "ground_state": {"method": "r²SCAN+U", "program": "dft", "energy_above_hull_meV_per_atom": 3, "magnetic_order": "ferromagnetic"}, "notes_on_the_results": {"notes": ["The plasma frequency is 0.27 eV in the ab plane and 0.33 along c, with a root mean square of 0.30.", "The resistivity times λ is 187 × 10⁻¹⁶ Ω m² in the ab plane and 137 along c, with a harmonic mean of 167.", "The mean plasma frequency is 0.30 eV for the majority spin and 0.00 eV for the minority spin, which add in squares. In these sums the two spins have 0.68 and 0.00 states per eV and atom. With one relaxation time, the current's spin polarisation is 100%, in favour of the majority spin.", "The remaining notes are on the crystal's structure and ground state.", "The ground state's moments on plutonium are the spins alone, without the orbital moments that spin–orbit coupling brings. The real moments on plutonium, and their order, may be quite different, or they may vanish.", "An order of the f orbitals shifts atoms by up to 0.02 Å, which is averaged out in the structure that is given.", "The crystal comes out as a metal with its U, which suits insulators: a U favours moments, and an order of charges or orbitals that would open a gap can be missed."]}, "run_times": {"this_property": ["r²SCAN+U relaxation, out of memory, 2 runs (76 atoms, 48 k-points, spin-polarised): 13 s and 2.3 h (1 step) on 32 vCPUs (Intel Xeon).", "r²SCAN+U single point with band energies, 5 runs (19 atoms, 8×8×8 k-mesh, spin-polarised): from 8.8 min (bands at 50 k-points) to 19 min (bands at 320 k-points) on 16 vCPUs (Intel Xeon), summing to 68 min.", "BoltzTraP2, band interpolation and Boltzmann transport, 3 runs (19 atoms, 6 bands): from 3 s (376 irreducible k-points) to 4 s (138 irreducible k-points) on 4 vCPUs (AMD EPYC), summing to 11 s.", "Together these used 93 vCPU-hours."]}}